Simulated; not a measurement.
{"material": "Fm-3m Au(111) on P-31m BaSb₂O₆(10-11)", "family": "metals on semiconductors and insulators", "design": {"substrate": "BaSb2O6", "film": "Au", "fit": 1}, "method": "One abrupt interface between two stoichiometric slabs in vacuum, at 0 K, with the film strained to the substrate. Indices are on the axes of each space group's standard setting. Each crystal was relaxed beforehand in r²SCAN+rVV10 in VASP. The learned potential PET-MAD ranked its faces and endings, and with D3 chose the arrangement, and but for magnetic metals and some other magnets set the film's thinning and inner displacements and each slab's far face, which DFT holds as they are. r²SCAN+rVV10 in our DFT code (PAW, 480 eV, dipole correction) relaxed up to 6 Å on each side of the interface, and the same atoms of each slab alone, for up to three pairs of endings. The values are those of the pair with the highest work of separation less the cost of its two cuts, which is the potential's less what the bare slabs gain in DFT. Band edges are those of the unstrained bulk crystals in HSE06, plus any spin–orbit shift from r²SCAN in VASP, lined up by the atoms' potentials in each slab's middle, and followed to the interface along any field there.", "check_against_measurements": {"summary": "The barriers were compared with published measurements on 249 pairs, whatever face was measured and with a pair's two barriers related by its measured gap, and were 0.45 eV off for electrons and 0.53 for holes (root mean square), with the largest misses on wide gaps. Their differences between two substrates under one metal beat predicting none, though for electrons only narrowly without the gaps of over 5 eV, but those between two metals on one substrate didn't: they were 0.44 eV off against 0.38, though 70% of those measured at 0.2 eV or more had the right sign. The works were compared with those of 62 pairs, mostly from liquid drops on ceramics or glass and then raised by 28% (the median by which the solid metals' calculated surface energies exceed their liquids' measured surface tensions), and were 0.76 J/m² too high on average, most of all on nitrides, SiC and diamond, and their differences were worse than predicting none (1.04 against 0.54 J/m²). The dipole is unchecked. Where two metals' barriers were calculated to differ by 0.65 eV or more, the measured difference was typically a third of that, so a ranking of metals is the calculation's, and may not hold in real contacts. The 25 electron barriers that were calculated at 0.6 eV or less, with 1.5 eV or more for holes, were 0.5 eV too low on average. About a fifth of the library was added after this comparison: most of its magnets, ordered alloys and semimetals, every crystal of over 24 atoms, and those with Pr, Nd or a noble gas. Eleven electron barriers with those metals, seven of them Cr's, were then 0.77 eV off, or 0.43 without Cr on BN, which was 2.2 eV too low. Three more were stopped unfinished.", "properties": {"electron barrier": {"bar": "missed, with an error in a change of substrate of 0.63 eV, against a bar of 0.40 and 1.31 for predicting no change", "least_change_taken_as_resolved": "0.65 eV"}, "hole barrier": {"bar": "missed, with an error in a change of substrate of 0.80 eV, against a bar of 0.40 and 1.71 for predicting no change", "least_change_taken_as_resolved": "0.8 eV"}}, "failed": {"a barrier's change between two metals on one substrate": "an error of 0.44 eV, against a bar of 0.40 and 0.38 for predicting no change", "work of separation": "an error in a change of 1.04 J/m², against a bar of 0.45 and 0.54 for predicting no change"}}, "warnings": ["Nothing tests how far the two crystals would react in time, or whether this interface could be grown. Other faces, endings or oxygen contents can give very different values."], "caution": "Some of these results are doubtful; see the notes after them.", "substrate": {"formula": "BaSb2O6", "space_group": "P-31m", "lattice_lengths_A": [5.313, 5.313, 5.758], "face": "(10-11)", "cells_in_the_ending": 1, "outer_planes_before_relaxing": "O₂, Sb at 0.5 Å, BaO at 1.0 Å, O at 1.4 Å", "on_the_relaxed_bare_face": "each element's outermost atom lies at a depth of 0.0 Å for O, 0.7 Å for Sb and 1.0 Å for Ba", "hse06_gap_eV": 4.87, "r2scan_rvv10_gap_without_spin_orbit_coupling_eV": 3.77, "spin_orbit_coupling_included": true, "bare_ionisation_energy_eV": 8.55, "bare_electron_affinity_eV": 3.69}, "film": {"formula": "Au", "space_group": "Fm-3m", "lattice_lengths_A": [4.112, 4.112, 4.112], "face": "(111)", "cells_in_the_ending": 1, "outer_planes_before_relaxing": "Au, Au at 2.4 Å", "note": "The lattice lengths are the unstrained crystal's, and the bare levels the strained film's.", "bare_work_function_eV": 5.27}, "fit": "16 cells of Au(111) on 3 of BaSb₂O₆(10-11), with [2-31] along [2-1-1-3], in 117.5 Å² and 242 atoms; the film is strained by +2.0% and −1.6% in the plane and −0.3% along its normal", "values": {"electron_barrier_eV": 1.49, "hole_barrier_eV": 3.38, "work_of_separation_J_per_m2": 0.74, "shortest_distance_across_A": 2.24, "interface_dipole_eV": 0.1}, "standard_errors": {}, "definitions": {"electron_barrier_eV": "The substrate's conduction edge less the Fermi level.", "hole_barrier_eV": "The Fermi level less the substrate's valence edge.", "work_of_separation_J_per_m2": "The energy to part the interface into two relaxed slabs, with the film still strained.", "shortest_distance_across_A": "The shortest distance between an atom of the substrate and one of the film.", "interface_dipole_eV": "How far joining raises the film's levels against the substrate's, from where a common vacuum level puts them."}, "search": ["the learned potential PET-MAD, with D3's dispersion, relaxed 32 placings, and has a work of separation of 0.68 J/m² for this one", "BaSb₂O₆ ends, before relaxing and in one cell of its face, in O₂, Sb at 0.5 Å, BaO at 1.0 Å, O at 1.4 Å"], "other_endings": [], "bonding": "shortest distance across 2.24 Å (Au–O, the film's atom first); contacts within 1.17 times their covalent radii and 0.7 Å of both atoms' shortest: Au–O 1.7 per nm² at 2.24–2.35 Å, Au–Sb 1.7 per nm² at 2.69–2.72 Å, Au–Ba 3.4 per nm² at 3.50–3.88 Å", "structure": {"cell_A": [[2.657, 7.371, 0.0], [-13.284, 7.371, 0.0], [0.0, 0.0, 46.08]], "symbols": "O O Sb O Ba O Sb O O O O Sb O Ba O Sb O O O O Sb O Ba O Sb O O O O Sb O Ba O Sb O O O O Sb O Ba O Sb O O O O Sb O Ba O Sb O O O O Sb O Ba O Sb O O O O Sb O Ba O Sb O O O O Sb O Ba O Sb O O O O Sb O Ba O Sb O O O O Sb O Ba O Sb O O O O Sb O Ba O Sb O O O O Sb O Ba O Sb O O O O Sb O Ba O Sb O O O O Sb O Ba O Sb O O O O Sb O Ba O Sb O O O O Sb O Ba O Sb O O O O Sb O Ba O Sb O O Au Au Au Au Au Au Au Au Au Au Au Au Au Au Au Au Au Au Au Au Au Au Au Au Au Au Au Au Au Au Au Au Au Au Au Au Au Au Au Au Au Au Au Au Au Au Au Au Au Au Au Au Au Au Au Au Au Au Au Au Au Au Au Au Au Au Au Au Au Au Au Au Au Au Au Au Au Au Au Au", "substrate_atoms": 162, "positions_from_the_learned_potential_A": [[-6.38, 11.77, 7.1], [-7.58, 9.02, 7.07], [-7.93, 10.71, 7.78], [-8.96, 12.43, 7.81], [-5.44, 7.72, 8.1], [-4.34, 10.11, 8.61], [-7.97, 4.48, 8.76], [-8.58, 6.35, 9.22], [-6.91, 10.83, 9.45], [-6.32, 7.47, 10.61], [-7.32, 4.65, 10.65], [-7.97, 6.46, 11.13], [-3.67, 8.14, 11.47], [-8.01, 10.63, 11.81], [-9.61, 5.73, 12.04], [-5.31, 7.42, 12.35], [-5.93, 9.25, 12.85], [-9.61, 13.77, 12.87], [-8.99, 10.35, 14.23], [-4.7, 7.5, 14.25], [-5.31, 9.33, 14.75], [-6.33, 11.02, 15.06], [-7.97, 6.12, 15.35], [-6.95, 8.6, 15.63], [-7.97, 10.29, 15.95], [-8.58, 12.12, 16.44], [-4.29, 9.27, 16.46], [-8.99, 5.85, 17.83], [-7.36, 10.37, 17.84], [-7.97, 12.2, 18.34], [-11.65, 6.52, 18.66], [-5.31, 9.0, 18.94], [-6.95, 4.1, 19.22], [-7.97, 5.79, 19.54], [-3.27, 7.62, 20.04], [-6.95, 12.14, 20.06], [-6.33, 8.73, 21.42], [-10.01, 13.24, 21.44], [-7.97, 7.71, 21.94], [-3.67, 9.4, 22.27], [-7.96, 11.87, 22.52], [-9.61, 6.99, 22.84], [-5.31, 8.69, 23.15], [-5.9, 10.54, 23.65], [-6.95, 7.66, 23.66], [-8.93, 11.71, 25.03], [-4.75, 8.76, 25.08], [-5.33, 10.63, 25.56], [-8.91, 5.01, 25.88], [-7.86, 7.44, 26.13], [-7.02, 10.0, 26.42], [-7.95, 11.79, 26.79], [-11.16, 6.26, 27.12], [-4.33, 10.55, 27.31], [-11.69, 11.77, 7.1], [0.39, 1.65, 7.07], [0.04, 3.34, 7.78], [-0.99, 5.06, 7.81], [-10.75, 7.72, 8.1], [-9.65, 10.11, 8.61], [-10.63, 11.86, 8.76], [2.05, 6.35, 9.22], [1.06, 3.46, 9.45], [-11.63, 7.47, 10.61], [-9.98, 12.02, 10.65], [-10.63, 13.83, 11.13], [-8.99, 8.14, 11.47], [-0.04, 3.26, 11.81], [1.02, 5.73, 12.04], [-10.63, 7.42, 12.35], [-11.24, 9.25, 12.85], [-1.64, 6.39, 12.87], [-1.02, 2.98, 14.23], [-10.01, 7.5, 14.25], [-10.63, 9.33, 14.75], [-11.65, 11.02, 15.06], [-10.63, 13.5, 15.35], [-12.26, 8.6, 15.63], [0.0, 2.92, 15.95], [-0.61, 4.75, 16.44], [-9.61, 9.27, 16.46], [1.64, 5.85, 17.83], [0.61, 3.0, 17.84], [-0.0, 4.83, 18.34], [-1.02, 6.52, 18.66], [-10.63, 9.0, 18.94], [-9.61, 11.47, 19.22], [-10.63, 13.16, 19.54], [-8.58, 7.62, 20.04], [1.02, 4.77, 20.06], [-11.65, 8.73, 21.42], [-2.04, 5.87, 21.44], [-0.0, 0.33, 21.94], [-8.98, 9.4, 22.25], [0.03, 4.48, 22.45], [1.02, 6.97, 22.82], [-10.62, 8.68, 23.14], [-11.2, 10.53, 23.62], [-12.27, 7.68, 23.67], [-1.1, 4.25, 24.87], [-9.97, 8.8, 25.05], [-10.55, 10.66, 25.5], [1.66, 4.98, 25.69], [-13.25, 7.43, 26.13], [-12.24, 9.99, 26.4], [-0.02, 4.28, 26.48], [-0.46, 5.93, 27.29], [-9.64, 10.71, 27.27], [-3.72, 4.4, 7.1], [-2.27, 9.02, 7.07], [-5.27, 3.34, 7.78], [-6.31, 5.06, 7.81], [-0.12, 7.72, 8.1], [-1.68, 2.74, 8.61], [-2.66, 4.48, 8.76], [-3.27, 6.35, 9.22], [-4.26, 3.46, 9.45], [-1.01, 7.47, 10.61], [-2.01, 4.65, 10.65], [-2.66, 6.46, 11.13], [-1.01, 0.77, 11.47], [-5.36, 3.26, 11.81], [-4.29, 5.73, 12.04], [0.0, 7.42, 12.35], [-3.27, 1.88, 12.85], [-6.95, 6.39, 12.87], [-3.68, 10.35, 14.23], [0.61, 7.5, 14.25], [-2.66, 1.96, 14.75], [-3.68, 3.65, 15.06], [-2.66, 6.12, 15.35], [-1.64, 8.6, 15.63], [-2.66, 10.29, 15.95], [-5.93, 4.75, 16.44], [-1.64, 1.9, 16.46], [-3.68, 5.85, 17.83], [-4.7, 3.0, 17.84], [-5.31, 4.83, 18.34], [-6.33, 6.52, 18.66], [-2.66, 1.63, 18.94], [-1.64, 4.1, 19.22], [-2.66, 5.79, 19.54], [2.04, 7.62, 20.04], [-4.29, 4.77, 20.06], [-1.02, 8.73, 21.42], [-7.36, 5.87, 21.44], [-2.66, 7.71, 21.94], [-1.03, 2.02, 22.25], [-5.34, 4.51, 22.55], [-4.29, 6.99, 22.86], [-0.0, 8.65, 23.13], [-3.32, 3.1, 23.62], [-1.64, 7.64, 23.67], [-6.29, 4.22, 25.09], [-2.04, 1.37, 25.02], [-2.71, 3.18, 25.51], [-3.63, 4.88, 25.9], [-2.7, 7.35, 26.1], [-4.33, 2.46, 26.37], [-5.3, 4.22, 26.83], [-5.8, 6.06, 27.22], [-1.54, 3.15, 27.15], [-3.12, 4.24, 39.01], [-2.84, 5.92, 36.59], [-1.57, 4.84, 34.23], [-3.13, 4.2, 31.86], [-2.86, 5.92, 29.53], [-2.12, 1.48, 39.01], [-1.84, 3.16, 36.59], [-0.57, 2.07, 34.23], [-2.12, 1.46, 31.88], [-1.89, 3.09, 29.5], [-1.29, 6.54, 39.01], [-1.01, 8.23, 36.59], [0.26, 7.14, 34.23], [-1.31, 6.53, 31.89], [-1.05, 8.22, 29.5], [-12.58, 8.39, 39.01], [-12.3, 10.07, 36.59], [-11.03, 8.98, 34.23], [-12.57, 8.3, 31.84], [-12.34, 9.96, 29.49], [1.53, 6.08, 39.01], [1.81, 7.77, 36.59], [-10.2, 14.05, 34.23], [1.51, 6.03, 31.87], [1.78, 7.72, 29.51], [-0.29, 3.78, 39.01], [-0.02, 5.46, 36.59], [1.25, 4.37, 34.23], [-0.3, 3.75, 31.84], [-0.03, 5.44, 29.52], [-9.76, 7.93, 39.01], [-9.48, 9.61, 36.59], [-8.21, 8.52, 34.23], [-9.78, 7.88, 31.84], [-9.55, 9.46, 29.46], [-8.93, 12.99, 39.01], [-11.31, 7.3, 36.59], [-10.04, 6.22, 34.23], [-8.92, 12.94, 31.85], [-11.37, 7.17, 29.36], [-10.76, 10.69, 39.01], [-10.48, 12.37, 36.59], [-9.21, 11.28, 34.23], [-10.77, 10.63, 31.87], [-10.53, 12.28, 29.52], [-8.76, 5.16, 39.01], [-8.49, 6.84, 36.59], [-7.21, 5.76, 34.23], [-8.78, 5.1, 31.87], [-8.54, 6.77, 29.51], [-7.93, 10.23, 39.01], [-7.66, 11.91, 36.59], [-6.38, 10.82, 34.23], [-7.97, 10.18, 31.87], [-7.63, 11.78, 29.46], [-5.94, 4.7, 39.01], [-5.66, 6.38, 36.59], [-4.39, 5.3, 34.23], [-5.94, 4.68, 31.85], [-5.71, 6.43, 29.45], [-5.11, 9.77, 39.01], [-4.83, 11.45, 36.59], [-3.56, 10.36, 34.23], [-5.13, 9.73, 31.88], [-4.88, 11.38, 29.54], [-6.94, 7.46, 39.01], [-6.66, 9.15, 36.59], [-5.39, 8.06, 34.23], [-6.94, 7.41, 31.86], [-6.72, 9.07, 29.49], [-2.29, 9.31, 39.01], [-4.67, 3.62, 36.59], [-3.39, 2.53, 34.23], [-2.3, 9.31, 31.86], [-4.66, 3.67, 29.4], [-4.11, 7.0, 39.01], [-3.84, 8.69, 36.59], [-2.56, 7.6, 34.23], [-4.14, 6.97, 31.86], [-3.83, 8.66, 29.5]], "relaxed_positions_A": [[-6.38, 11.77, 7.1], [-7.58, 9.02, 7.07], [-7.93, 10.71, 7.78], [-8.96, 12.43, 7.81], [-5.44, 7.72, 8.1], [-4.34, 10.11, 8.61], [-7.97, 4.48, 8.76], [-8.58, 6.35, 9.22], [-6.91, 10.83, 9.45], [-6.32, 7.47, 10.61], [-7.32, 4.65, 10.65], [-7.97, 6.46, 11.13], [-3.67, 8.14, 11.47], [-8.01, 10.63, 11.81], [-9.61, 5.73, 12.04], [-5.31, 7.42, 12.35], [-5.93, 9.25, 12.85], [-9.61, 13.77, 12.87], [-8.99, 10.35, 14.23], [-4.7, 7.5, 14.25], [-5.31, 9.33, 14.75], [-6.33, 11.02, 15.06], [-7.97, 6.12, 15.35], [-6.95, 8.6, 15.63], [-7.97, 10.29, 15.95], [-8.58, 12.12, 16.44], [-4.29, 9.27, 16.46], [-8.99, 5.85, 17.83], [-7.36, 10.37, 17.84], [-7.97, 12.2, 18.34], [-11.65, 6.52, 18.66], [-5.31, 9.0, 18.94], [-6.95, 4.1, 19.22], [-7.97, 5.79, 19.54], [-3.27, 7.62, 20.04], [-6.95, 12.14, 20.06], [-6.33, 8.73, 21.42], [-10.01, 13.24, 21.44], [-7.97, 7.71, 21.94], [-3.67, 9.39, 22.26], [-7.96, 11.87, 22.55], [-9.6, 6.99, 22.83], [-5.31, 8.68, 23.15], [-5.91, 10.52, 23.64], [-6.95, 7.65, 23.65], [-8.95, 11.69, 25.04], [-4.76, 8.75, 25.07], [-5.35, 10.62, 25.56], [-8.95, 4.98, 25.86], [-7.87, 7.4, 26.11], [-7.03, 9.97, 26.42], [-7.97, 11.77, 26.8], [-11.18, 6.24, 27.12], [-4.36, 10.53, 27.29], [-11.69, 11.77, 7.1], [0.39, 1.65, 7.07], [0.04, 3.34, 7.78], [-0.99, 5.06, 7.81], [-10.75, 7.72, 8.1], [-9.65, 10.11, 8.61], [-10.63, 11.86, 8.76], [2.05, 6.35, 9.22], [1.06, 3.46, 9.45], [-11.63, 7.47, 10.61], [-9.98, 12.02, 10.65], [-10.63, 13.83, 11.13], [-8.99, 8.14, 11.47], [-0.04, 3.26, 11.81], [1.02, 5.73, 12.04], [-10.63, 7.42, 12.35], [-11.24, 9.25, 12.85], [-1.64, 6.39, 12.87], [-1.02, 2.98, 14.23], [-10.01, 7.5, 14.25], [-10.63, 9.33, 14.75], [-11.65, 11.02, 15.06], [-10.63, 13.5, 15.35], [-12.26, 8.6, 15.63], [0.0, 2.92, 15.95], [-0.61, 4.75, 16.44], [-9.61, 9.27, 16.46], [1.64, 5.85, 17.83], [0.61, 3.0, 17.84], [0.0, 4.83, 18.34], [-1.02, 6.52, 18.66], [-10.63, 9.0, 18.94], [-9.61, 11.47, 19.22], [-10.63, 13.16, 19.54], [-8.58, 7.62, 20.04], [1.02, 4.77, 20.06], [-11.65, 8.73, 21.42], [-2.04, 5.87, 21.44], [0.0, 0.33, 21.94], [-8.99, 9.39, 22.25], [0.03, 4.48, 22.47], [1.03, 6.97, 22.81], [-10.62, 8.67, 23.14], [-11.2, 10.51, 23.61], [-12.26, 7.67, 23.66], [-1.11, 4.23, 24.86], [-9.99, 8.79, 25.04], [-10.57, 10.64, 25.51], [1.64, 4.95, 25.68], [-13.27, 7.4, 26.1], [-12.26, 9.96, 26.39], [-0.04, 4.26, 26.47], [-0.48, 5.93, 27.24], [-9.66, 10.68, 27.27], [-3.72, 4.4, 7.1], [-2.27, 9.02, 7.07], [-5.27, 3.34, 7.78], [-6.31, 5.06, 7.81], [-0.12, 7.72, 8.1], [-1.68, 2.74, 8.61], [-2.66, 4.48, 8.76], [-3.27, 6.35, 9.22], [-4.26, 3.46, 9.45], [-1.01, 7.47, 10.61], [-2.01, 4.65, 10.65], [-2.66, 6.46, 11.13], [-1.01, 0.77, 11.47], [-5.36, 3.26, 11.81], [-4.29, 5.73, 12.04], [0.0, 7.42, 12.35], [-3.27, 1.88, 12.85], [-6.95, 6.39, 12.87], [-3.68, 10.35, 14.23], [0.61, 7.5, 14.25], [-2.66, 1.96, 14.75], [-3.68, 3.65, 15.06], [-2.66, 6.12, 15.35], [-1.64, 8.6, 15.63], [-2.66, 10.29, 15.95], [-5.93, 4.75, 16.44], [-1.64, 1.9, 16.46], [-3.68, 5.85, 17.83], [-4.7, 3.0, 17.84], [-5.31, 4.83, 18.34], [-6.33, 6.52, 18.66], [-2.66, 1.63, 18.94], [-1.64, 4.1, 19.22], [-2.66, 5.79, 19.54], [2.04, 7.62, 20.04], [-4.29, 4.77, 20.06], [-1.02, 8.73, 21.42], [-7.36, 5.87, 21.44], [-2.66, 7.71, 21.94], [-1.03, 2.01, 22.24], [-5.34, 4.51, 22.57], [-4.29, 6.99, 22.85], [-0.0, 8.65, 23.12], [-3.32, 3.09, 23.6], [-1.64, 7.63, 23.65], [-6.32, 4.21, 25.08], [-2.05, 1.37, 25.01], [-2.72, 3.18, 25.49], [-3.66, 4.87, 25.86], [-2.7, 7.34, 26.09], [-4.34, 2.45, 26.34], [-5.32, 4.2, 26.82], [-5.82, 6.04, 27.22], [-1.57, 3.16, 27.14], [-3.13, 4.25, 38.95], [-2.86, 5.93, 36.53], [-1.59, 4.85, 34.16], [-3.12, 4.21, 31.81], [-2.85, 5.92, 29.49], [-2.14, 1.49, 38.95], [-1.86, 3.17, 36.53], [-0.59, 2.08, 34.16], [-2.11, 1.45, 31.84], [-1.85, 3.09, 29.49], [-1.31, 6.55, 38.95], [-1.03, 8.24, 36.53], [0.24, 7.15, 34.16], [-1.31, 6.54, 31.84], [-1.03, 8.23, 29.48], [-12.6, 8.4, 38.95], [-12.32, 10.08, 36.53], [-11.05, 8.99, 34.16], [-12.56, 8.29, 31.79], [-12.32, 9.95, 29.45], [1.51, 6.09, 38.95], [1.79, 7.78, 36.53], [-10.22, 14.06, 34.16], [1.52, 6.03, 31.83], [1.79, 7.71, 29.49], [-0.31, 3.79, 38.95], [-0.04, 5.47, 36.53], [1.24, 4.39, 34.16], [-0.3, 3.75, 31.8], [-0.03, 5.44, 29.5], [-9.78, 7.94, 38.95], [-9.5, 9.62, 36.53], [-8.23, 8.53, 34.16], [-9.79, 7.87, 31.79], [-9.54, 9.42, 29.41], [-8.95, 13.0, 38.95], [-11.33, 7.32, 36.53], [-10.05, 6.23, 34.16], [-8.92, 12.92, 31.8], [-11.37, 7.15, 29.3], [-10.77, 10.7, 38.95], [-10.5, 12.38, 36.53], [-9.22, 11.3, 34.16], [-10.76, 10.62, 31.81], [-10.53, 12.27, 29.49], [-8.78, 5.17, 38.95], [-8.5, 6.86, 36.53], [-7.23, 5.77, 34.16], [-8.77, 5.09, 31.84], [-8.54, 6.75, 29.49], [-7.95, 10.24, 38.95], [-7.67, 11.92, 36.53], [-6.4, 10.84, 34.16], [-7.97, 10.16, 31.83], [-7.63, 11.75, 29.47], [-5.96, 4.71, 38.95], [-5.68, 6.39, 36.53], [-4.41, 5.31, 34.16], [-5.94, 4.67, 31.79], [-5.7, 6.44, 29.42], [-5.13, 9.78, 38.95], [-4.85, 11.46, 36.53], [-3.58, 10.37, 34.16], [-5.13, 9.72, 31.83], [-4.86, 11.38, 29.51], [-6.95, 7.48, 38.95], [-6.68, 9.16, 36.53], [-5.4, 8.07, 34.16], [-6.94, 7.42, 31.81], [-6.7, 9.07, 29.44], [-2.3, 9.32, 38.95], [-4.68, 3.63, 36.53], [-3.41, 2.54, 34.16], [-2.3, 9.32, 31.83], [-4.63, 3.65, 29.38], [-4.13, 7.02, 38.95], [-3.85, 8.7, 36.53], [-2.58, 7.61, 34.16], [-4.15, 6.97, 31.82], [-3.81, 8.64, 29.47]], "largest_force_eV_per_A": 0.075}, "notes_on_the_results": {"known_limit": "Against measurements of liquid metals on crystals with a gap, this method's works of separation did worse than predicting no change. They are those of ideal, clean faces, and can be many times the measured ones, above all on diamond, SiC and nitrides. "}, "run_times": ["structure search with the learned potential PET-MAD and D3 (242 atoms): 552 s on 16 vCPUs (AMD EPYC).", "r²SCAN+rVV10 potentials and edges of a bulk crystal in our DFT code (9 atoms): 5 s on 16 vCPUs (AMD EPYC).", "HSE06 band edges of a bulk crystal in our DFT code (9 atoms): 8 s on 16 vCPUs (AMD EPYC).", "r²SCAN+rVV10 relaxation of a slab in our DFT code, 3 runs (80 to 242 atoms): 192 to 1,987 s each on 16 vCPUs (AMD EPYC).", "r²SCAN+rVV10 single point of a slab in our DFT code, 3 runs (80 to 242 atoms): 138 to 698 s each on 16 vCPUs (AMD EPYC, Intel Xeon)."]}